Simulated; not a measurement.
{"formula": "Ba3As4O", "space_group": "P2_1/c", "property": "Bader charges", "method": {"name": "r²SCAN+rVV10, with Bader's analysis of the density", "program": "our DFT code", "known_error": "In our tests on over 100 crystals, our DFT code's and VASP's mean charges of an element differed by 0.01 e in the median, and by about 0.3 e at most, in perchlorates, where our DFT code's match a calculation with all the electrons."}, "notes": ["Sites are numbered by element in the order of the structure's list, and are given only where an element's atoms differ by 0.05 e or more.", "A Bader charge is not an oxidation state: in a salt it's usually smaller, and in an alloy it also counts how the atoms share the space.", "Our own script averages the atoms' charges, and gives any maximum of the density on a bond between two like atoms of a non-metal or metalloid to those atoms."], "caution": "The crystal's structure or ground state is in some doubt; see the notes after the results.", "values": {"mean_charges_e": {"Ba": 1.38, "As": -0.68, "O": -1.42}, "charges_of_unlike_sites_e": {"As1": -0.77, "As2": -0.68, "As3": -0.66, "As4": -0.62}, "mean_basin_volumes_Å3": {"Ba": 27.5, "As": 31.6, "O": 17.3}}, "structure": {"cell": {"a": 6.5, "b": 12.283, "c": 12.264, "beta": 112.46}, "sites": [["Ba", "4e", 0.0861, 0.061, 0.216], ["Ba", "4e", 0.283, 0.5667, 0.0495], ["Ba", "4e", 0.3273, 0.2214, 0.9972], ["As", "4e", 0.1556, 0.1485, 0.6969], ["As", "4e", 0.1757, 0.7165, 0.7533], ["As", "4e", 0.2287, 0.6482, 0.5797], ["As", "4e", 0.4411, 0.0306, 0.8344], ["O", "4e", 0.3226, 0.0923, 0.4266]], "relaxed_in": "r²SCAN+rVV10", "starting_structure": "a guess, made by putting other elements into another crystal's structure, and relaxing or resizing it with learned potentials"}, "ground_state": {"method": "r²SCAN+rVV10", "program": "our DFT code", "energy_above_hull_meV_per_atom": 4, "magnetic_order": "none"}, "notes_on_the_results": {"notes": ["The remaining notes are on the crystal's structure and ground state.", "At its size, the gap in r²SCAN+rVV10 is typically 20 to 40% too narrow, by our tests, and can be under half the real one."]}, "run_times": {"this_property": ["Our DFT code, r²SCAN+rVV10 single point with Bader charges (32 atoms, 54 k-points): 50 s on 16 vCPUs (AMD EPYC)."]}}